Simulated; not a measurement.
{"formula": "Hf4GeC3", "space_group": "P6_3/mmc", "property": "plasma frequency and Fermi velocity", "method": {"name": "r²SCAN", "program": "The DFT code and BoltzTraP2 26.3.1", "known_error": "In our tests on 28 metals, its plasma frequencies missed the measured ones by 13% in the median and were mostly too high, most of all in the magnets Fe and FeSn, at 1.7 and 2.6 times the measured."}, "notes": ["BoltzTraP2 interpolated the bands from 1400 irreducible k-points. The sums over the Fermi surface are at 300 K, without spin–orbit coupling. The plasma frequency is Drude's, unscreened. All electrons are taken to have one mean free path λ, which isn't calculated. Correlations that make electrons heavier are left out."], "values": {"plasma_frequency_eV": 4.63, "rms_fermi_velocity_1e5_m_per_s": 7.15, "resistivity_times_mean_free_path_1e-16_ohm_m2": 17.2, "lowest_plasma_frequency_eV": 4.35, "highest_plasma_frequency_eV": 4.76, "resistivity_times_mean_free_path_along_best_axis_1e-16_ohm_m2": 16.3, "resistivity_times_mean_free_path_along_worst_axis_1e-16_ohm_m2": 19.4}, "structure": {"cell": {"a": 3.306, "c": 23.977}, "sites": [["Hf", "4e", 0, 0, 0.162], ["Hf", "4f", "1/3", "2/3", 0.0539], ["Ge", "2c", "1/3", "2/3", 0.25], ["C", "2a", 0, 0, 0], ["C", "4f", "1/3", "2/3", 0.6135]], "relaxed_in": "r²SCAN", "starting_structure": "a guess, made by putting other elements into another crystal's structure, and relaxing or resizing it with learned potentials"}, "ground_state": {"method": "r²SCAN", "program": "dft", "energy_above_hull_meV_per_atom": 0, "magnetic_order": "none"}, "notes_on_the_results": {"notes": ["The plasma frequency is 4.76 eV in the ab plane and 4.35 along c, with a root mean square of 4.63. On their own k-mesh, these sums have 0.23 states per eV and atom at the Fermi level.", "The resistivity times λ is 16.3 × 10⁻¹⁶ Ω m² in the ab plane and 19.4 along c, with a harmonic mean of 17.2."]}, "run_times": {"this_property": ["r²SCAN single point with band energies, 9 runs (16 atoms, 288 k-points): from 15 s (bands at 88 k-points) to 3.0 min (bands at 1,400 k-points) on 16 vCPUs, summing to 7.5 min.", "BoltzTraP2, band interpolation and Boltzmann transport, 5 runs (16 atoms, 7 bands): from 5 s (48 irreducible k-points) to 21 s (1,400 irreducible k-points) on 4 vCPUs (AMD EPYC), summing to 49 s.", "Together these used 2.0 vCPU-hours."]}}